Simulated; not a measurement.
{"property": "nucleation of a metal on a surface: a small cluster, flat against heaped", "metal": "Pt", "atoms": 4, "substrate": "monolayer 1T-PtSe₂", "series": ["Pt clusters on monolayer 1T-PtSe₂, by the number of atoms", "Clusters of 4 atoms on monolayer 1T-PtSe₂, by the metal", "Clusters of 4 Pt atoms, by the substrate"], "slab": "It's one free-standing layer. Its cell has 48 atoms.", "method": "Plane-wave PAW DFT, with a dipole correction, a 2×2 k-mesh and 0.03 eV of Gaussian smearing, from which the energies are extrapolated to none. r²SCAN+rVV10 (cutoff 570 eV) chose the structures. PBEsol (420 eV) and rev-vdW-DF2 (420 eV) relaxed those again wherever they give a value, with no wider search. Each of these has its own lattice constant. HSE06+D3(BJ) (420 eV) gives single points on r²SCAN+rVV10's structures. In the DFT code each final energy had a search for lower electronic states with collinear spins, which doesn't try every magnetic order. There is no spin–orbit, zero-point or thermal term, and no vibrations were calculated. The free atom is in each method's lowest state, which needn't be the real atom's.", "search": "The learned potentials PET-MAD-S v1.6.0 and PET-OMat-S v1.0.0 (with D3) and a third one relaxed 470 random, grown and altered starts, and any that split or came within 4.3 Å of its periodic image was dropped. r²SCAN+rVV10 at 450 eV on a 1×1 k-mesh shifted off Γ began to relax 26 of their low structures, and went on with 8, of which 4 had the full settings. A potential also chose some of the relaxations' steps, but every structure here ends on DFT's own forces (at most 0.06 eV/Å, or 0.08 in the other relaxed methods).", "definitions": "A cluster is heaped if an atom sits on top of others, or stands over 1.2 Å above one and clearly further from the slab, so an upright one counts. Any other is called flat, and can be tilted, puckered or even three-dimensional. Either may be a saddle. One under which a bond of the slab has parted counts apart, as reacted. Reactions, alloying and defects weren't searched for. But for their difference, the energies are of the lower of flat and heaped, and a positive binding is a gain.", "known_errors": "This method missed our own marks against measurements. In r²SCAN+rVV10, dimers' binding on metals had a median error of 47% (0.09 eV; always guessing the measured median gives 34%), too strong in 6 of 14, with the right sign in 10 of 11 changes over 0.1 eV. Lone atoms' binding, nearly all on metals, had a median error of 26% (0.53 eV; always guessing the measured median gives 15%), too strong in 21 of 26, with the right sign in 48 of 62 changes over 0.1 eV. Whether the flat cluster of six is the lower gave the observed wetting in 50 of 59 pairs, and wrongly said 'wets' in 9 and 'does not wet' in 0, while guessing that metals alone are wetted gets 50. No nitride, silica or passivated face was among these. A search of twice the effort from another seed, on 25 random pairs of this sort, ended over 0.1 eV lower for 8 of 129 structures and as much higher for 1 (by at most 1.2 eV, or 11% of that one's binding against free atoms). It found 6 forms that the first hadn't, and missed 3. With a denser mesh (and a metal one layer thicker) or a wider sheet, the binding per atom of 12 clusters of four against free atoms moved by at most 0.09 eV (2%). Heaped less flat moved by at most 0.11 eV (10% of its mean size), but for one case whose new search missed the lowest heap, by 2.0 eV.", "doubts": ["Some of these results are doubtful; see the notes after them."], "energies_eV": {"heaped less flat, for the whole cluster (positive if flat is lower)": {"r²SCAN+rVV10": -0.7, "PBEsol": -0.1, "rev-vdW-DF2": -0.43, "HSE06+D3(BJ)": -0.66}, "binding per atom, against lone adatoms": {"r²SCAN+rVV10": 0.97, "PBEsol": 0.74, "rev-vdW-DF2": 0.81, "HSE06+D3(BJ)": 0.86}, "binding of the last atom, against a lone adatom": {"r²SCAN+rVV10": 1.87, "PBEsol": 1.22, "rev-vdW-DF2": 1.5}, "energy per atom over the bulk metal": {"r²SCAN+rVV10": 2.02, "PBEsol": 2.0, "rev-vdW-DF2": 1.88}, "binding per atom, against free atoms": {"r²SCAN+rVV10": 4.09, "PBEsol": 4.41, "rev-vdW-DF2": 4.02, "HSE06+D3(BJ)": 3.77}, "binding against two clusters, of 2 and 2 atoms": {"r²SCAN+rVV10": 2.41, "PBEsol": 1.69, "rev-vdW-DF2": 2.02, "HSE06+D3(BJ)": 2.03}}, "agreement_on_the_sign": {"heaped less flat, for the whole cluster (positive if flat is lower)": "all 4 methods agree", "binding per atom, against lone adatoms": "all 4 methods agree"}, "reacted_over_the_lowest_intact_in_r²SCAN+rVV10_eV": -0.09, "structures_in_r²SCAN+rVV10": {"surface_cell_ang": [[14.74, 0.0], [7.37, 12.76]], "flat": {"shape": "planar", "raised_atoms": 0, "distances_between_neighbours_ang": [2.63, 2.63, 2.66, 2.66, 2.9], "each_atom's_nearest_in_the_slab_ang": ["Se 2.42, Se 2.59", "Se 2.54, Se 2.54, Se 2.63", "Se 2.42, Se 2.59", "Se 2.44, Se 2.44"], "heights_over_the_clean_slab's_highest_atom_but_H_ang": [1.61, 1.42, 1.61, 1.48], "largest_move_of_a_slab_atom_but_H_ang": 0.31, "bader_charge_e": -0.31, "atoms'_Hirshfeld_moments_muB": [0.0, 0.0, 0.0, 0.0], "moment_of_the_cell_muB": 0.0, "highest_filled_and_lowest_empty_level_on_the_mesh_from_the_vacuum_eV": [-5.1, -4.97], "binding_within_the_cluster_lifted_off_and_frozen_eV": 10.01, "binding_of_that_frozen_cluster_to_the_slab_eV": 5.67, "distance_to_its_periodic_image_ang": 11.1, "atoms_from_its_middle_ang": ["Pt -0.72 -1.26 0.08", "Pt -1.91 1.11 -0.11", "Pt 0.73 1.25 0.08", "Pt 1.90 -1.10 -0.05"], "nearest_slab_atoms_ang": ["Se -0.20 0.12 -1.84", "Se 1.75 -3.03 -1.54", "Se 3.50 0.00 -1.54", "Se -2.04 3.18 -1.58", "Se -3.77 0.17 -1.58", "Se 1.58 3.15 -1.46", "Se -1.94 -2.94 -1.46", "Pt 1.71 -0.99 -3.05", "Pt -0.20 2.27 -3.02", "Pt -2.07 -0.96 -3.02"]}, "heaped": {"shape": "three-dimensional", "raised_atoms": 1, "distances_between_neighbours_ang": [2.52, 2.55, 2.55, 2.58, 2.58, 2.73], "each_atom's_nearest_in_the_slab_ang": ["Se 2.30", "Se 2.30", "Se 4.75", "Se 2.34"], "heights_over_the_clean_slab's_highest_atom_but_H_ang": [2.18, 2.18, 4.22, 2.18], "largest_move_of_a_slab_atom_but_H_ang": 0.06, "bader_charge_e": -0.21, "atoms'_Hirshfeld_moments_muB": [0.4, 0.4, 0.2, 0.7], "moment_of_the_cell_muB": 2.0, "highest_filled_and_lowest_empty_level_on_the_mesh_from_the_vacuum_eV": [-4.86, -4.55], "binding_within_the_cluster_lifted_off_and_frozen_eV": 11.04, "binding_of_that_frozen_cluster_to_the_slab_eV": 5.34, "distance_to_its_periodic_image_ang": 12.0, "atoms_from_its_middle_ang": ["Pt -1.36 0.72 -0.51", "Pt 1.36 0.72 -0.51", "Pt 0.00 0.02 1.53", "Pt 0.00 -1.47 -0.51"], "nearest_slab_atoms_ang": ["Se 1.86 1.00 -2.74", "Se -1.87 1.00 -2.74", "Se 0.00 -2.18 -2.73"]}, "reacted": {"shape": "planar", "distances_between_neighbours_ang": [2.54, 2.56, 2.59, 2.72], "each_atom's_nearest_in_the_slab_ang": ["Se 2.38", "Se 2.47, Se 2.50", "Se 2.34, Se 2.42, Pt 2.66", "Se 2.39, Se 2.51, Se 2.64, Pt 2.66"], "heights_over_the_clean_slab's_highest_atom_but_H_ang": [1.73, 1.59, 1.1, 0.9], "slab_bonds_parted": {"Pt–Se": 3}, "largest_move_of_a_slab_atom_but_H_ang": 1.4, "bader_charge_e": -0.23, "atoms'_Hirshfeld_moments_muB": [0.0, 0.0, 0.0, 0.0], "moment_of_the_cell_muB": 0.0, "highest_filled_and_lowest_empty_level_on_the_mesh_from_the_vacuum_eV": [-5.06, -4.96], "distance_to_its_periodic_image_ang": 10.3, "atoms_from_its_middle_ang": ["Pt 0.39 0.88 0.40", "Pt 2.01 -1.30 0.26", "Pt -0.54 -1.39 -0.23", "Pt -1.86 1.81 -0.43"], "nearest_slab_atoms_ang": ["Se -0.46 -3.65 -0.84", "Se 1.60 0.36 -1.58", "Se -2.74 -0.40 -0.17", "Se 3.25 -2.85 -1.21", "Se -0.28 3.42 -1.56", "Se -3.87 3.26 -1.32", "Pt -0.30 -0.61 -2.76", "Pt -2.09 2.40 -3.02", "Pt 3.40 -0.90 -2.79"]}}, "states_in_HSE06+D3(BJ)": {"flat": {"moment_of_the_cell_muB": 0.0, "highest_filled_and_lowest_empty_level_on_the_mesh_from_the_vacuum_eV": [-5.19, -4.79]}, "heaped": {"moment_of_the_cell_muB": 2.0, "highest_filled_and_lowest_empty_level_on_the_mesh_from_the_vacuum_eV": [-5.2, -4.36]}, "clean slab": {"band_edges_from_the_vacuum_on_a_3x3_mesh_through_Gamma_eV": [-6.08, -4.12]}, "D3's_part_of_heaped_less_flat_which_can_jump_with_coordination_eV": 0.64}, "lone_adatom": {"binding_against_the_free_atom_eV": {"r²SCAN+rVV10": 3.13, "PBEsol": 3.67, "rev-vdW-DF2": 3.22, "HSE06+D3(BJ)": 2.92}, "in_r²SCAN+rVV10": {"each_atom's_nearest_in_the_slab_ang": ["Se 2.46, Se 2.46, Se 2.47"], "heights_over_the_clean_slab's_highest_atom_but_H_ang": [1.31], "largest_move_of_a_slab_atom_but_H_ang": 0.19, "bader_charge_e": -0.05, "atoms'_Hirshfeld_moments_muB": [0.0], "moment_of_the_cell_muB": 0.0, "highest_filled_and_lowest_empty_level_on_the_mesh_from_the_vacuum_eV": [-5.36, -4.84]}}, "free_atom's_unpaired_electrons": {"r²SCAN+rVV10": 2.0, "PBEsol": 2.0, "rev-vdW-DF2": 2.0, "HSE06+D3(BJ)": 2.0}, "bulk_metal_cohesive_energy_eV": {"r²SCAN+rVV10": 6.11, "PBEsol": 6.41, "rev-vdW-DF2": 5.9}, "clean_slab_in_r²SCAN+rVV10": {"band_edges_from_the_vacuum_on_a_3x3_mesh_through_Gamma_eV": [-5.95, -4.36]}, "other_runs": "Those of the lone adatom, the clean slab and the other references are in this pair's record of two atoms, and each smaller cluster's in its own.", "notes_on_the_results": {"doubts": ["With 1, 2, 3 and 4 Pt a reacted structure lies lower in r²SCAN+rVV10, so the intact ones that the energies use are only metastable.", "The program questioned the state or energy of the free atom in PBEsol (fractionally_occupied_shell) and the free atom in rev-vdW-DF2 (fractionally_occupied_shell)."]}, "run_times": ["relaxations with a learned potential, and not DFT, 5 runs (52 atoms): 1 to 13 s each on one shared H100.", "search for a cluster's structures on the learned potential PET-MAD-S v1.6.0 (52 atoms): 194 s on 8 vCPUs (Intel Xeon).", "search for a cluster's structures on the learned potential PET-OMat-S v1.0.0 (52 atoms): 176 s on 8 vCPUs (Intel Xeon).", "r²SCAN+rVV10 points of a first look at a cluster, in the DFT code, 14 runs (52 atoms): 86 to 519 s each on 8 vCPUs (AMD EPYC, AMD EPYC 9755, Intel Xeon).", "r²SCAN+rVV10 points of a first look at a cluster (first steps chosen on PET-MAD-S v1.6.0, corrected to them), in the DFT code, 5 runs (52 atoms): 187 to 827 s each on 8 vCPUs (AMD EPYC, AMD EPYC 9755, Intel Xeon).", "r²SCAN+rVV10 points of a first look at a cluster (first steps chosen on PET-OMat-S v1.0.0, corrected to them), in the DFT code, 7 runs (52 atoms): 170 to 292 s each on 8 vCPUs (AMD EPYC, AMD EPYC 9755, Intel Xeon).", "r²SCAN+rVV10 points that relax a cluster (first steps chosen on PET-MAD-S v1.6.0, corrected to them), in the DFT code, 3 runs (52 atoms): 102 to 244 s each on 8 vCPUs (Intel Xeon).", "r²SCAN+rVV10 points that relax a cluster (first steps chosen on PET-OMat-S v1.0.0, corrected to them), in the DFT code, 3 runs (52 atoms): 101 to 479 s each on 8 vCPUs (AMD EPYC, Intel Xeon).", "r²SCAN+rVV10 points that relax a cluster, in the DFT code (52 atoms): 265 s on 8 vCPUs (Intel Xeon).", "r²SCAN+rVV10 points that relax a cluster, with the search for lower states (first steps chosen on PET-MAD-S v1.6.0, corrected to them), in the DFT code, 3 runs (52 atoms): 696 to 1,062 s each on 16 vCPUs (AMD EPYC, Intel Xeon).", "r²SCAN+rVV10 points that relax a cluster, with the search for lower states (first steps chosen on PET-OMat-S v1.0.0, corrected to them), in the DFT code (52 atoms): 796 s on 16 vCPUs (AMD EPYC).", "PBEsol points that relax a cluster, with the search for lower states (first steps chosen on PET-MAD-S v1.6.0, corrected to them), in the DFT code, 2 runs (52 atoms): 365 to 1,149 s each on 16 vCPUs (Intel Xeon).", "rev-vdW-DF2 points that relax a cluster, with the search for lower states (first steps chosen on PET-MAD-S v1.6.0, corrected to them), in the DFT code, 2 runs (52 atoms): 200 to 399 s each on 16 vCPUs (AMD EPYC).", "HSE06+D3(BJ) single point of a cluster on its slab, with the search for lower states, in the DFT code, 2 runs (52 atoms): 59 to 72 s each on one H100.", "r²SCAN+rVV10 single points of a cluster lifted off its slab, with the search for lower states, in the DFT code, 2 runs (4 atoms): 416 to 465 s each on 8 vCPUs (AMD EPYC 9755)."]}